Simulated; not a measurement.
{"material": "F-43m ZnS(100) on I4/mmm Ca₄Sb₂O(001)", "family": "junctions of semiconductors and insulators", "design": {"substrate": "Ca4Sb2O", "film": "ZnS", "fit": 1}, "method": "One abrupt interface between two stoichiometric slabs in vacuum, at 0 K, with the film strained to the substrate. Each crystal was relaxed beforehand in r²SCAN+rVV10 in VASP. The learned potential PET-MAD ranked its faces and endings, and with D3 chose the arrangement, and but for a ferromagnet set the film's thinning and inner displacements and each slab's far face, which DFT holds as they are. r²SCAN+rVV10 in our DFT code (PAW, 480 eV, dipole correction) relaxed up to 6 Å on each side of the interface, and the same atoms of each slab alone, for up to three pairs of endings. The values are those of the pair with the highest work of separation less what its two cuts cost in the potential. Band edges are those of the unstrained bulk crystals in HSE06, plus any spin–orbit shift from r²SCAN in VASP, lined up by the atoms' potentials in each slab's middle, and followed to the interface along any field there.", "check_against_measurements": {"summary": "The valence offsets were compared with published measurements on 103 pairs, whatever face was measured, and the conduction offsets on 40, many of them derived from measured gaps. They were 0.91 and 0.93 eV off (root mean square). Half of the valence offsets were within 0.38 eV, but 19 missed by over 1 eV, and the worst by 3.9 eV. Sorted afterwards, those with a face that is said to be made neutral by a partly filled plane, or with a warning of a field, did no better than predicting no change, and those with a gap of over 6 eV were about 1.2 eV off. The work and the dipole are unchecked. About a fifth of the library was added after this comparison: most of its magnets, ordered alloys and semimetals, every crystal of over 24 atoms, and those with Pr, Nd or a noble gas.", "properties": {"valence offset": {"bar": "missed, with a mean error in a change of 0.92 eV, against a bar of 0.35 and 1.76 for predicting no change", "least_change_taken_as_resolved": "0.95 eV"}, "conduction offset": {"bar": "missed, with a mean error in a change of 0.70 eV, against a bar of 0.35 and 1.42 for predicting no change", "least_change_taken_as_resolved": "0.95 eV"}}}, "warnings": ["ZnS's bare levels, and so the dipole, are those of its partly filled plane, and may be far from a real surface's.", "Nothing tests whether the two crystals would react, or whether this interface could be grown. Other faces, endings or oxygen contents can give very different values."], "caution": "Some of these results are doubtful; see the notes after them.", "substrate": {"formula": "Ca4Sb2O", "space_group": "I4/mmm", "lattice_lengths_A": [4.679, 4.679, 16.253], "face": "(001)", "cells_in_the_ending": 1, "outer_planes_before_relaxing": "Ca, Sb at 0.4 Å, Ca₂O at 2.7 Å", "hse06_gap_eV": 1.36, "spin_orbit_coupling_included": true, "bare_ionisation_energy_eV": 4.02, "bare_electron_affinity_eV": 2.66}, "film": {"formula": "ZnS", "space_group": "F-43m", "lattice_lengths_A": [5.37, 5.37, 5.37], "face": "(100)", "cells_in_the_ending": 2, "outer_planes_before_relaxing": "Zn, S₂ at 1.3 Å, Zn₂ at 2.7 Å", "hse06_gap_eV": 3.4, "spin_orbit_coupling_included": true, "bare_ionisation_energy_eV": 6.22, "bare_electron_affinity_eV": 2.82}, "fit": "8 cells of ZnS(100) on 5 of Ca₄Sb₂O(001), with [001] along [2-10], in 109.5 Å² and 217 atoms; the film is strained by −2.6% and −2.6% in the plane and +3.1% along its normal", "values": {"valence_offset_eV": -1.88, "conduction_offset_eV": 0.16, "work_of_separation_J_per_m2": 0.93, "shortest_distance_across_A": 2.54, "interface_dipole_eV": 0.32, "alignment": "straddling (type I), with the lower conduction edge in Ca₄Sb₂O and the higher valence edge in Ca₄Sb₂O"}, "standard_errors": {}, "definitions": {"valence_offset_eV": "The film's valence edge less the substrate's.", "conduction_offset_eV": "The film's conduction edge less the substrate's.", "work_of_separation_J_per_m2": "The energy to part the interface into two relaxed slabs, with the film still strained.", "shortest_distance_across_A": "The shortest distance between an atom of the substrate and one of the film.", "interface_dipole_eV": "How far joining raises the film's levels against the substrate's, from where a common vacuum level puts them."}, "search": ["the learned potential PET-MAD, with D3's dispersion, relaxed 32 placings of 2 pairs of endings, and has a work of separation of 0.99 J/m² for this one", "Ca₄Sb₂O ends, before relaxing and in one cell of its face, in Ca, Sb at 0.4 Å, Ca₂O at 2.7 Å", "ZnS(100) is made neutral by a partly filled outer plane, and ends, before relaxing and in 2 cells of its face, in Zn, S₂ at 1.3 Å, Zn₂ at 2.7 Å"], "other_endings": ["in the same DFT with ZnS ending in S, Zn₂ at 1.3 Å, S₂ at 2.7 Å, which ranks 0.91 J/m² behind: valence offset −3.36 eV, conduction offset −1.32 eV, dipole +0.72 eV and work of separation 0.29 J/m²"], "bonding": "shortest distance across 2.54 Å (Zn–Sb, the film's atom first); contacts within 1.17 times their covalent radii and 0.7 Å of both atoms' shortest: Zn–Sb 3.7 per nm² at 2.54–2.60 Å, S–Ca 9.1 per nm² at 2.72–3.29 Å, Zn–Ca 3.7 per nm² at 3.07–3.15 Å", "structure": {"cell_A": [[4.679, 9.358, 0.0], [-9.358, 4.679, 0.0], [0.0, 0.0, 56.0]], "symbols": "Ca Sb Ca Ca O Sb Ca Ca Sb Ca Ca O Sb Ca Ca Sb Ca Ca O Sb Ca Ca Sb Ca Ca O Sb Ca Ca Sb Ca Ca O Sb Ca Ca Sb Ca Ca O Sb Ca Ca Sb Ca Ca O Sb Ca Ca Sb Ca Ca O Sb Ca Ca Sb Ca Ca O Sb Ca Ca Sb Ca Ca O Sb Ca Ca Sb Ca Ca O Sb Ca Ca Sb Ca Ca O Sb Ca Ca Sb Ca Ca O Sb Ca Ca Sb Ca Ca O Sb Ca Ca Sb Ca Ca O Sb Ca Zn S S Zn Zn S S Zn Zn S S Zn Zn S S Zn Zn S S Zn Zn S S Zn Zn S S Zn Zn S S Zn Zn S S Zn Zn S S Zn Zn S S Zn Zn S S Zn Zn S S Zn Zn S S Zn Zn S S Zn Zn S S Zn Zn S S Zn Zn S S Zn Zn S S Zn Zn S S Zn Zn S S Zn Zn S S Zn Zn S S Zn Zn S S Zn Zn S S Zn Zn S S Zn Zn S S Zn Zn S S Zn", "substrate_atoms": 105, "positions_from_the_learned_potential_A": [[-4.68, 4.68, 7.39], [-2.34, 7.02, 7.63], [-2.34, 9.35, 9.92], [0.0, 7.02, 9.92], [-0.0, 9.36, 9.86], [-2.34, 7.02, 12.18], [-0.0, 9.36, 12.61], [-2.34, 7.02, 15.36], [-0.0, 9.36, 15.78], [-0.0, 7.02, 18.05], [-2.34, 9.36, 18.05], [-2.34, 7.02, 18.05], [-0.0, 9.36, 20.31], [-2.34, 7.02, 20.73], [-4.68, 4.68, 23.49], [-2.34, 7.02, 23.91], [-2.3, 4.66, 26.23], [-4.66, 7.05, 26.15], [-4.68, 4.67, 26.27], [-2.41, 7.12, 28.49], [0.37, 9.5, 29.41], [-4.68, 9.36, 7.39], [-2.34, 11.7, 7.63], [-7.02, 4.68, 9.92], [0.0, 11.7, 9.92], [-4.68, 4.68, 9.86], [-2.34, 11.7, 12.18], [-4.68, 4.68, 12.61], [-2.34, 11.7, 15.36], [-4.68, 4.68, 15.78], [-0.0, 11.7, 18.05], [-7.02, 4.68, 18.05], [-2.34, 11.7, 18.05], [-4.68, 4.68, 20.31], [-2.34, 11.7, 20.73], [-4.68, 9.36, 23.49], [-2.34, 11.7, 23.91], [-2.34, 9.35, 26.15], [-4.68, 11.66, 26.11], [-4.69, 9.36, 25.9], [-2.37, 11.68, 28.32], [-4.76, 4.51, 28.74], [-4.68, 14.04, 7.39], [-7.02, 7.02, 7.63], [-7.02, 9.35, 9.92], [-4.68, 7.02, 9.92], [-4.68, 9.36, 9.86], [-7.02, 7.02, 12.18], [-4.68, 9.36, 12.61], [-7.02, 7.02, 15.36], [-4.68, 9.36, 15.78], [-4.68, 7.02, 18.05], [2.34, 4.68, 18.05], [-7.02, 7.02, 18.05], [-4.68, 9.36, 20.31], [-7.02, 7.02, 20.73], [-9.36, 4.68, 23.49], [-7.02, 7.02, 23.91], [-7.01, 4.68, 26.08], [-0.03, 2.42, 26.16], [-9.33, 4.68, 26.2], [-6.98, 7.01, 28.34], [-4.81, 9.39, 29.42], [0.0, 4.68, 7.39], [2.34, 7.02, 7.63], [2.34, 9.35, 9.92], [-4.68, 11.7, 9.92], [-4.68, 14.04, 9.86], [2.34, 7.02, 12.18], [4.68, 9.36, 12.61], [2.34, 7.02, 15.36], [4.68, 9.36, 15.78], [-4.68, 11.7, 18.05], [2.34, 9.36, 18.05], [2.34, 7.02, 18.05], [4.68, 9.36, 20.31], [2.34, 7.02, 20.73], [0.0, 4.68, 23.49], [2.34, 7.02, 23.91], [2.32, 4.68, 26.15], [-0.01, 7.01, 26.16], [0.01, 4.72, 25.85], [2.43, 7.03, 28.4], [-9.26, 4.81, 28.65], [0.0, 9.36, 7.39], [-2.34, 2.34, 7.63], [-2.34, 4.68, 9.92], [0.0, 2.34, 9.92], [-0.0, 4.68, 9.86], [-2.34, 2.34, 12.18], [-0.0, 4.68, 12.61], [-2.34, 2.34, 15.36], [-0.0, 4.68, 15.78], [-0.0, 2.34, 18.05], [-2.34, 4.68, 18.05], [-2.34, 2.34, 18.05], [-0.0, 4.68, 20.31], [-2.34, 2.34, 20.73], [0.0, 9.36, 23.49], [-2.34, 2.34, 23.91], [2.32, 9.37, 26.12], [0.04, 11.63, 26.13], [-0.02, 9.31, 25.9], [-2.34, 2.28, 28.34], [0.01, 5.72, 30.31], [-0.27, 1.38, 48.61], [-0.93, 3.37, 48.38], [-6.62, 8.75, 48.38], [-2.6, 2.55, 46.95], [0.91, 3.71, 46.95], [-7.88, 6.64, 45.56], [0.34, 5.48, 45.56], [-0.26, 1.38, 44.16], [-1.43, 4.89, 44.18], [-0.85, 3.13, 42.79], [-6.7, 8.98, 42.79], [-0.26, 7.23, 41.41], [0.91, 3.72, 41.41], [-7.87, 6.64, 40.02], [0.32, 5.47, 40.02], [-0.26, 1.38, 38.64], [-1.43, 4.89, 38.64], [-0.85, 3.13, 37.26], [-6.7, 8.98, 37.26], [-0.26, 7.22, 35.9], [0.95, 3.62, 35.89], [-7.86, 6.61, 34.38], [0.38, 5.43, 34.6], [2.06, 6.03, 33.18], [-1.33, 4.69, 33.26], [-0.78, 3.17, 31.57], [-6.67, 9.09, 31.62], [1.28, 2.89, 30.56], [2.07, 6.06, 48.61], [1.41, 8.05, 48.38], [-4.28, 13.43, 48.38], [-0.26, 7.22, 46.95], [3.25, 8.39, 46.95], [-5.54, 11.31, 45.56], [2.68, 10.15, 45.56], [2.08, 6.06, 44.16], [0.91, 9.57, 44.18], [1.49, 7.81, 42.79], [-4.36, 13.66, 42.79], [-2.6, 2.55, 41.41], [3.25, 8.4, 41.41], [-5.53, 11.32, 40.02], [2.66, 10.15, 40.02], [2.08, 6.06, 38.64], [0.91, 9.57, 38.64], [1.49, 7.81, 37.26], [-4.36, 13.66, 37.26], [-2.6, 2.51, 35.89], [3.23, 8.44, 35.87], [-5.54, 11.35, 34.5], [2.67, 10.17, 34.42], [-0.29, 1.38, 32.98], [0.79, 9.69, 33.17], [1.23, 7.82, 31.83], [-4.36, 13.64, 31.52], [3.15, 7.96, 30.71], [-4.95, 3.72, 48.61], [-5.61, 5.71, 48.38], [-1.94, 6.41, 48.38], [-7.28, 4.89, 46.95], [-3.77, 6.05, 46.95], [-3.2, 4.3, 45.56], [-4.34, 7.81, 45.56], [-4.94, 3.72, 44.16], [-6.11, 7.23, 44.18], [-5.53, 5.47, 42.79], [-2.02, 6.64, 42.79], [-4.94, 9.57, 41.41], [-3.77, 6.06, 41.41], [-3.19, 4.3, 40.02], [-4.36, 7.81, 40.02], [-4.94, 3.72, 38.64], [-6.11, 7.23, 38.64], [-5.53, 5.47, 37.26], [-2.02, 6.64, 37.26], [-4.95, 9.57, 35.88], [-3.77, 6.03, 35.87], [-3.2, 4.24, 34.5], [-4.41, 7.79, 34.51], [-2.6, 8.46, 33.28], [-6.08, 7.25, 33.0], [-5.39, 5.51, 31.51], [-1.76, 6.65, 32.15], [-3.44, 6.4, 30.75], [-2.61, 8.4, 48.61], [-3.27, 10.39, 48.38], [0.4, 11.09, 48.38], [-4.94, 9.56, 46.95], [-1.43, 10.73, 46.95], [-0.86, 8.97, 45.56], [-2.0, 12.49, 45.56], [-2.6, 8.4, 44.16], [-3.77, 11.91, 44.18], [-3.19, 10.15, 42.79], [0.32, 11.32, 42.79], [-7.28, 4.89, 41.41], [-1.43, 10.74, 41.41], [-0.85, 8.98, 40.02], [-2.02, 12.49, 40.02], [-2.6, 8.4, 38.64], [-3.77, 11.91, 38.64], [-3.19, 10.15, 37.26], [0.32, 11.32, 37.26], [-7.28, 4.9, 35.85], [-1.46, 10.84, 35.89], [-0.86, 9.04, 34.61], [-2.02, 12.54, 34.4], [-4.91, 3.79, 33.02], [-3.83, 11.94, 33.08], [-3.42, 10.03, 31.79], [0.24, 11.32, 31.62], [-1.86, 11.25, 30.76]], "relaxed_positions_A": [[-4.68, 4.68, 7.39], [-2.34, 7.02, 7.63], [-2.34, 9.35, 9.92], [0.0, 7.02, 9.92], [-0.0, 9.36, 9.86], [-2.34, 7.02, 12.18], [0.0, 9.36, 12.61], [-2.34, 7.02, 15.36], [0.0, 9.36, 15.78], [0.0, 7.02, 18.05], [-2.34, 9.36, 18.05], [-2.34, 7.02, 18.05], [0.0, 9.36, 20.31], [-2.34, 7.02, 20.73], [-4.68, 4.68, 23.49], [-2.34, 7.02, 23.91], [-2.3, 4.67, 26.21], [-4.67, 7.06, 26.14], [-4.68, 4.68, 26.28], [-2.42, 7.12, 28.5], [0.38, 9.52, 29.39], [-4.68, 9.36, 7.39], [-2.34, 11.7, 7.63], [-7.02, 4.68, 9.92], [0.0, 11.7, 9.92], [-4.68, 4.68, 9.86], [-2.34, 11.7, 12.18], [-4.68, 4.68, 12.61], [-2.34, 11.7, 15.36], [-4.68, 4.68, 15.78], [0.0, 11.7, 18.05], [-7.02, 4.68, 18.05], [-2.34, 11.7, 18.05], [-4.68, 4.68, 20.31], [-2.34, 11.7, 20.73], [-4.68, 9.36, 23.49], [-2.34, 11.7, 23.91], [-2.34, 9.35, 26.13], [-4.68, 11.66, 26.1], [-4.69, 9.36, 25.9], [-2.36, 11.67, 28.33], [-4.76, 4.52, 28.72], [-4.68, 14.04, 7.39], [-7.02, 7.02, 7.63], [-7.02, 9.35, 9.92], [-4.68, 7.02, 9.92], [-4.68, 9.36, 9.86], [-7.02, 7.02, 12.18], [-4.68, 9.36, 12.61], [-7.02, 7.02, 15.36], [-4.68, 9.36, 15.78], [-4.68, 7.02, 18.05], [2.34, 4.68, 18.05], [-7.02, 7.02, 18.05], [-4.68, 9.36, 20.31], [-7.02, 7.02, 20.73], [-9.36, 4.68, 23.49], [-7.02, 7.02, 23.91], [-7.01, 4.69, 26.08], [-0.03, 2.42, 26.14], [-9.33, 4.67, 26.21], [-7.0, 7.02, 28.35], [-4.8, 9.4, 29.42], [0.0, 4.68, 7.39], [2.34, 7.02, 7.63], [2.34, 9.35, 9.92], [-4.68, 11.7, 9.92], [-4.68, 14.04, 9.86], [2.34, 7.02, 12.18], [4.68, 9.36, 12.61], [2.34, 7.02, 15.36], [4.68, 9.36, 15.78], [-4.68, 11.7, 18.05], [2.34, 9.36, 18.05], [2.34, 7.02, 18.05], [4.68, 9.36, 20.31], [2.34, 7.02, 20.73], [0.0, 4.68, 23.49], [2.34, 7.02, 23.91], [2.32, 4.68, 26.13], [-0.01, 7.01, 26.15], [0.01, 4.72, 25.84], [2.43, 7.03, 28.42], [-9.27, 4.8, 28.63], [0.0, 9.36, 7.39], [-2.34, 2.34, 7.63], [-2.34, 4.68, 9.92], [0.0, 2.34, 9.92], [-0.0, 4.68, 9.86], [-2.34, 2.34, 12.18], [0.0, 4.68, 12.61], [-2.34, 2.34, 15.36], [0.0, 4.68, 15.78], [0.0, 2.34, 18.05], [-2.34, 4.68, 18.05], [-2.34, 2.34, 18.05], [0.0, 4.68, 20.31], [-2.34, 2.34, 20.73], [0.0, 9.36, 23.49], [-2.34, 2.34, 23.91], [2.32, 9.37, 26.1], [0.04, 11.63, 26.12], [-0.02, 9.31, 25.9], [-2.34, 2.29, 28.33], [-0.0, 5.74, 30.3], [-0.27, 1.38, 48.64], [-0.93, 3.37, 48.41], [-6.62, 8.75, 48.41], [-2.6, 2.55, 46.98], [0.91, 3.72, 46.98], [-7.88, 6.64, 45.58], [0.34, 5.48, 45.58], [-0.26, 1.38, 44.19], [-1.43, 4.89, 44.21], [-0.85, 3.13, 42.82], [-6.7, 8.98, 42.82], [-0.27, 7.23, 41.44], [0.9, 3.72, 41.44], [-7.87, 6.64, 40.05], [0.32, 5.47, 40.05], [-0.27, 1.38, 38.67], [-1.44, 4.89, 38.67], [-0.85, 3.13, 37.28], [-6.7, 8.98, 37.28], [-0.26, 7.22, 35.92], [0.95, 3.62, 35.9], [-7.86, 6.61, 34.4], [0.38, 5.43, 34.63], [2.05, 6.03, 33.19], [-1.33, 4.68, 33.27], [-0.8, 3.16, 31.59], [-6.68, 9.09, 31.65], [1.27, 2.88, 30.59], [2.07, 6.06, 48.64], [1.41, 8.05, 48.41], [-4.28, 13.43, 48.41], [-0.26, 7.23, 46.98], [3.25, 8.39, 46.98], [-5.54, 11.31, 45.58], [2.67, 10.15, 45.58], [2.07, 6.06, 44.19], [0.91, 9.57, 44.21], [1.49, 7.81, 42.82], [-4.36, 13.66, 42.82], [-2.61, 2.55, 41.44], [3.24, 8.4, 41.44], [-5.53, 11.32, 40.05], [2.66, 10.15, 40.05], [2.07, 6.06, 38.67], [0.9, 9.57, 38.67], [1.49, 7.81, 37.28], [-4.36, 13.66, 37.28], [-2.6, 2.51, 35.91], [3.23, 8.43, 35.89], [-5.54, 11.35, 34.53], [2.67, 10.17, 34.46], [-0.3, 1.36, 32.99], [0.79, 9.69, 33.18], [1.23, 7.83, 31.85], [-4.34, 13.64, 31.55], [3.16, 7.93, 30.74], [-4.95, 3.72, 48.64], [-5.61, 5.71, 48.41], [-1.94, 6.41, 48.41], [-7.28, 4.89, 46.98], [-3.77, 6.06, 46.98], [-3.2, 4.3, 45.58], [-4.34, 7.82, 45.58], [-4.94, 3.72, 44.19], [-6.11, 7.23, 44.21], [-5.53, 5.47, 42.82], [-2.02, 6.64, 42.82], [-4.94, 9.57, 41.44], [-3.78, 6.06, 41.44], [-3.19, 4.3, 40.05], [-4.36, 7.81, 40.05], [-4.94, 3.72, 38.67], [-6.11, 7.23, 38.67], [-5.53, 5.47, 37.28], [-2.02, 6.64, 37.28], [-4.95, 9.58, 35.9], [-3.77, 6.03, 35.89], [-3.2, 4.24, 34.53], [-4.42, 7.79, 34.54], [-2.6, 8.46, 33.3], [-6.08, 7.25, 33.01], [-5.4, 5.52, 31.53], [-1.77, 6.64, 32.17], [-3.45, 6.41, 30.76], [-2.61, 8.4, 48.64], [-3.27, 10.39, 48.41], [0.4, 11.09, 48.41], [-4.94, 9.56, 46.98], [-1.43, 10.73, 46.98], [-0.86, 8.98, 45.58], [-2.0, 12.49, 45.58], [-2.6, 8.4, 44.19], [-3.77, 11.91, 44.21], [-3.19, 10.15, 42.82], [0.32, 11.32, 42.82], [-7.28, 4.89, 41.44], [-1.44, 10.74, 41.44], [-0.85, 8.98, 40.05], [-2.02, 12.49, 40.05], [-2.61, 8.4, 38.67], [-3.78, 11.91, 38.67], [-3.19, 10.15, 37.28], [0.32, 11.32, 37.28], [-7.29, 4.9, 35.87], [-1.47, 10.84, 35.91], [-0.86, 9.04, 34.64], [-2.02, 12.54, 34.43], [-4.9, 3.8, 33.03], [-3.83, 11.93, 33.1], [-3.41, 10.02, 31.82], [0.25, 11.33, 31.64], [-1.86, 11.26, 30.78]], "largest_force_eV_per_A": 0.032}, "notes_on_the_results": {"known_limit": "The crystals have begun to react or mix, which the values include, where atoms have lost at least half of their shortest bonds to their own crystal and are bonded to the other: 3 Ca of Ca₄Sb₂O (from O to S). Where a line on other endings gives only their values, their warnings weren't printed. Such an ending may have a field, charge in its bands, next to no gap or rearranged atoms, as about half of those in a test of junctions did. Our DFT code often warns that a k-mesh, which is shifted off Γ, lacks the crystal's symmetry. For 107 bulk crystals with that warning, the HSE06 gaps were within 0.1 eV of VASP's. Its effect on the slabs is untested.", "warnings": ["The interface has rearranged, moving an atom of Ca in Ca₄Sb₂O by 1.8 Å. The work includes that, and another search could end elsewhere."]}, "run_times": ["structure search with the learned potential PET-MAD and D3 (217 atoms): 458 s on 16 vCPUs (AMD EPYC).", "r²SCAN+rVV10 potentials and edges of a bulk crystal in our DFT code, 2 runs (2 to 7 atoms): 4 to 9 s each on 16 vCPUs (AMD EPYC).", "HSE06 band edges of a bulk crystal in our DFT code, 2 runs (2 to 7 atoms): 9 s each on 16 vCPUs (AMD EPYC, Intel Xeon).", "r²SCAN+rVV10 relaxation of a slab in our DFT code, 5 runs (105 to 217 atoms): 36 to 3,843 s each on 16 vCPUs (AMD EPYC, Intel Xeon).", "r²SCAN+rVV10 single point of a slab in our DFT code, 5 runs (105 to 217 atoms): 42 to 456 s each on 16 vCPUs (AMD EPYC, Intel Xeon)."]}